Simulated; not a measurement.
{"material": "I4₁/a SrZnF₄(112) on R-3m YOF(01-12)", "family": "junctions of semiconductors and insulators", "design": {"substrate": "YOF", "film": "SrZnF4", "fit": 1}, "method": "One abrupt interface between two stoichiometric slabs in vacuum, at 0 K, with the film strained to the substrate. Indices are on the axes of each space group's standard setting. Each crystal was relaxed beforehand in r²SCAN+rVV10 in VASP. The learned potential PET-MAD ranked its faces and endings, and with D3 chose the arrangement, and but for magnetic metals and some other magnets set the film's thinning and inner displacements and each slab's far face, which DFT holds as they are. r²SCAN+rVV10 in our DFT code (PAW, 480 eV, dipole correction) relaxed up to 6 Å on each side of the interface, and the same atoms of each slab alone, for up to three pairs of endings. The values are those of the pair with the highest work of separation less the cost of its two cuts, which is the potential's less what the bare slabs gain in DFT. Band edges are those of the unstrained bulk crystals in HSE06, plus any spin–orbit shift from r²SCAN in VASP, lined up by the atoms' potentials in each slab's middle, and followed to the interface along any field there.", "check_against_measurements": {"summary": "The valence offsets were compared with published measurements on 103 pairs, whatever face was measured, and the conduction offsets on 40, many of them derived from measured gaps. They were 0.91 and 0.93 eV off (root mean square). Half of the valence offsets were within 0.38 eV, but 19 missed by over 1 eV, and the worst by 3.9 eV. Sorted afterwards, those with a face that is said to be made neutral by a partly filled plane, or with a warning of a field, did no better than predicting no change, and those with a gap of over 6 eV were about 1.2 eV off. The work and the dipole are unchecked. About a fifth of the library was added after this comparison: most of its magnets, ordered alloys and semimetals, every crystal of over 24 atoms, and those with Pr, Nd or a noble gas.", "properties": {"valence offset": {"bar": "missed, with a mean error in a change of 0.92 eV, against a bar of 0.35 and 1.76 for predicting no change", "least_change_taken_as_resolved": "0.95 eV"}, "conduction offset": {"bar": "missed, with a mean error in a change of 0.70 eV, against a bar of 0.35 and 1.42 for predicting no change", "least_change_taken_as_resolved": "0.95 eV"}}}, "known_limit": "Our DFT code often warns that a k-mesh, which is shifted off Γ, lacks the crystal's symmetry. For 107 bulk crystals with that warning, the HSE06 gaps were within 0.1 eV of VASP's. Its effect on the slabs is untested.", "warnings": ["Nothing tests how far the two crystals would react in time, or whether this interface could be grown. Other faces, endings or oxygen contents can give very different values."], "substrate": {"formula": "YOF", "space_group": "R-3m", "lattice_lengths_A": [3.786, 3.786, 18.832], "face": "(01-12)", "cells_in_the_ending": 1, "outer_planes_before_relaxing": "OF, Y₂ at 0.8 Å, OF at 1.6 Å", "on_the_relaxed_bare_face": "each element's outermost atom lies at a depth of 0.0 Å for F, 0.1 Å for O and 0.9 Å for Y", "hse06_gap_eV": 6.66, "r2scan_rvv10_gap_without_spin_orbit_coupling_eV": 5.47, "spin_orbit_coupling_included": true, "bare_ionisation_energy_eV": 7.59, "bare_electron_affinity_eV": 0.93}, "film": {"formula": "SrZnF4", "space_group": "I4_1/a", "lattice_lengths_A": [5.427, 5.427, 11.55], "face": "(112)", "cells_in_the_ending": 1, "outer_planes_before_relaxing": "F, F₂ at 0.5 Å, Sr₂Zn₂F at 1.2 Å, F at 1.6 Å", "on_the_relaxed_bare_face": "each element's outermost atom lies at a depth of 0.0 Å for F, 1.3 Å for Sr and 1.5 Å for Zn", "note": "The lattice lengths are the unstrained crystal's, and the bare levels the strained film's.", "hse06_gap_eV": 7.66, "r2scan_rvv10_gap_without_spin_orbit_coupling_eV": 5.89, "spin_orbit_coupling_included": true, "bare_ionisation_energy_eV": 10.26, "bare_electron_affinity_eV": 2.6}, "fit": "1 cell of SrZnF₄(112) on 2 of YOF(01-12), with [11-1] along [01-1-1], in 50.3 Å² and 144 atoms; the film is strained by −1.3% and −4.1% in the plane and +3.1% along its normal", "values": {"valence_offset_eV": -2.25, "conduction_offset_eV": -1.25, "work_of_separation_J_per_m2": 1.5, "shortest_distance_across_A": 1.93, "interface_dipole_eV": 0.42, "alignment": "staggered (type II), with the lower conduction edge in SrZnF₄ and the higher valence edge in YOF"}, "standard_errors": {}, "definitions": {"valence_offset_eV": "The film's valence edge less the substrate's.", "conduction_offset_eV": "The film's conduction edge less the substrate's.", "work_of_separation_J_per_m2": "The energy to part the interface into two relaxed slabs, with the film still strained.", "shortest_distance_across_A": "The shortest distance between an atom of the substrate and one of the film.", "interface_dipole_eV": "How far joining raises the film's levels against the substrate's, from where a common vacuum level puts them."}, "search": ["the learned potential PET-MAD, with D3's dispersion, relaxed 32 placings, and has a work of separation of 1.51 J/m² for this one", "YOF ends, before relaxing and in one cell of its face, in OF, Y₂ at 0.8 Å, OF at 1.6 Å", "SrZnF₄ ends, before relaxing and in one cell of its face, in F, F₂ at 0.5 Å, Sr₂Zn₂F at 1.2 Å, F at 1.6 Å"], "other_endings": [], "bonding": "shortest distance across 1.93 Å (Zn–O, the film's atom first); contacts within 1.17 times their covalent radii and 0.7 Å of both atoms' shortest: Zn–O 2.0 per nm² at 1.93 Å, F–Y 7.9 per nm² at 2.25–2.55 Å, Sr–F 2.0 per nm² at 2.45 Å, Sr–O 2.0 per nm² at 2.47 Å", "structure": {"cell_A": [[0.0, 6.647, 0.0], [-7.572, 0.0, 0.0], [0.0, 0.0, 51.2]], "symbols": "O F Y Y F O O F Y Y F O O F Y Y F O O F Y Y F O O F Y Y F O O F Y Y F O O F Y Y F O O F Y Y F O O F Y Y F O O F Y Y F O O F Y Y F O O F Y Y F O F F F F Sr Sr Zn Zn F F F F F F F F Sr Sr Zn Zn F F F F F F F F Sr Sr Zn Zn F F F F F F F F Sr Sr Zn Zn F F F F F F F F Sr Sr Zn Zn F F F F F F F F Sr Sr Zn Zn F F F F", "substrate_atoms": 72, "positions_from_the_learned_potential_A": [[-3.78, 4.6, 7.03], [-1.89, 1.25, 6.89], [-3.78, 2.54, 7.78], [-1.89, 5.51, 7.79], [-0.0, 0.27, 8.51], [-1.89, 3.37, 8.62], [-1.89, 5.73, 10.05], [-3.78, 2.28, 10.13], [-1.89, 3.61, 10.84], [-0.0, 6.62, 10.91], [-1.89, 1.32, 11.61], [-0.0, 4.49, 11.68], [-3.79, 0.18, 13.18], [-1.89, 3.33, 13.24], [-3.79, 4.68, 13.93], [-1.89, 1.06, 14.03], [-0.0, 2.41, 14.72], [-1.89, 5.57, 14.78], [-1.89, 1.26, 16.28], [-3.79, 4.41, 16.34], [-1.89, 5.76, 17.02], [-3.79, 2.14, 17.13], [-1.89, 3.49, 17.81], [-0.0, 6.64, 17.87], [-3.78, 2.34, 19.38], [-1.9, 5.49, 19.43], [-3.79, 0.2, 20.14], [-1.88, 3.21, 20.22], [-0.0, 4.61, 20.94], [-1.89, 1.03, 21.01], [-1.84, 3.37, 22.43], [-3.91, 6.62, 22.57], [-1.91, 1.28, 23.28], [-3.76, 4.31, 23.26], [-1.94, 5.61, 23.72], [-0.04, 2.26, 24.25], [-7.57, 4.6, 7.03], [-5.68, 1.25, 6.89], [-7.57, 2.54, 7.78], [-5.68, 5.51, 7.79], [-3.79, 0.27, 8.51], [-5.68, 3.37, 8.62], [-5.68, 5.73, 10.05], [-7.57, 2.28, 10.13], [-5.68, 3.61, 10.84], [-3.79, 6.62, 10.91], [-5.68, 1.32, 11.61], [-3.79, 4.49, 11.68], [-7.57, 0.18, 13.18], [-5.68, 3.33, 13.24], [0.0, 4.68, 13.93], [-5.68, 1.06, 14.03], [-3.79, 2.41, 14.72], [-5.68, 5.57, 14.78], [-5.68, 1.26, 16.28], [-7.57, 4.41, 16.34], [-5.68, 5.76, 17.02], [0.0, 2.14, 17.13], [-5.68, 3.49, 17.81], [-3.79, 6.64, 17.87], [-0.01, 2.34, 19.37], [-5.67, 5.49, 19.44], [-7.57, 0.19, 20.14], [-5.69, 3.21, 20.22], [-3.78, 4.56, 20.96], [-5.69, 1.09, 20.95], [-5.72, 3.4, 22.44], [-7.45, 6.64, 22.64], [-5.66, 1.35, 23.28], [-0.03, 4.33, 23.32], [-5.63, 5.33, 24.18], [-3.74, 2.29, 24.03], [-0.61, 3.58, 44.31], [-5.12, 5.98, 43.68], [-3.93, 3.32, 43.52], [-2.06, 6.26, 43.42], [-1.77, 2.04, 43.04], [-7.36, 5.34, 43.05], [-5.38, 2.04, 42.81], [-3.59, 5.2, 42.87], [-7.04, 1.15, 43.06], [-6.18, 3.56, 41.95], [-3.88, 1.23, 41.99], [-1.72, 4.11, 41.72], [-4.02, 5.31, 40.98], [-1.39, 1.42, 40.6], [-7.3, 5.64, 40.5], [-5.89, 1.58, 40.0], [-5.6, 4.0, 39.64], [-3.63, 0.69, 39.65], [-1.72, 4.06, 39.8], [-7.52, 0.66, 39.57], [-3.34, 3.09, 39.38], [-2.05, 5.71, 38.83], [-0.24, 3.37, 38.78], [-5.31, 6.01, 38.34], [-0.2, 0.73, 37.68], [-5.27, 3.37, 37.25], [-3.46, 1.04, 37.19], [-2.13, 3.67, 36.66], [-1.82, 6.04, 36.37], [-7.47, 2.74, 36.35], [-5.54, 6.07, 36.44], [-3.75, 2.71, 36.28], [-7.16, 5.12, 36.07], [-5.83, 1.1, 35.54], [-4.02, 5.41, 35.48], [-1.52, 1.4, 35.04], [-3.98, 2.77, 34.38], [-1.48, 5.4, 33.95], [-7.24, 3.07, 33.89], [-5.92, 5.7, 33.36], [-5.61, 1.43, 33.07], [-3.68, 4.78, 33.06], [-1.76, 1.46, 33.14], [-7.53, 4.74, 32.99], [-3.37, 0.5, 32.77], [-2.05, 3.13, 32.24], [-0.24, 0.8, 32.18], [-5.31, 3.44, 31.75], [-0.2, 4.8, 31.09], [-5.29, 0.88, 30.6], [-3.41, 5.1, 30.61], [-2.2, 1.07, 30.01], [-1.82, 3.44, 29.75], [-7.53, 0.19, 29.78], [-5.56, 3.48, 29.86], [-3.82, 0.07, 29.67], [-7.18, 2.56, 29.52], [-5.76, 5.25, 29.08], [-4.04, 2.89, 28.86], [-1.51, 5.42, 28.38], [-3.85, 0.07, 27.73], [-1.49, 2.89, 27.24], [-7.39, 0.54, 27.34], [-6.0, 3.16, 26.84], [-5.75, 5.51, 26.63], [-3.73, 2.22, 26.51], [-1.86, 5.61, 26.51], [-7.56, 2.13, 26.17], [-3.45, 4.65, 25.77], [-2.01, 0.68, 25.63], [-0.31, 4.87, 25.57], [-5.52, 0.92, 25.49]], "relaxed_positions_A": [[-3.78, 4.6, 7.03], [-1.89, 1.25, 6.89], [-3.78, 2.54, 7.78], [-1.89, 5.51, 7.79], [-0.0, 0.27, 8.51], [-1.89, 3.37, 8.62], [-1.89, 5.73, 10.05], [-3.78, 2.28, 10.13], [-1.89, 3.61, 10.84], [-0.0, 6.62, 10.91], [-1.89, 1.32, 11.61], [-0.0, 4.49, 11.68], [-3.79, 0.18, 13.18], [-1.89, 3.33, 13.24], [-3.79, 4.68, 13.93], [-1.89, 1.06, 14.03], [0.0, 2.41, 14.72], [-1.89, 5.57, 14.78], [-1.89, 1.26, 16.28], [-3.79, 4.41, 16.34], [-1.89, 5.76, 17.02], [-3.79, 2.14, 17.13], [-1.89, 3.49, 17.81], [0.0, 6.64, 17.87], [-3.78, 2.34, 19.38], [-1.9, 5.47, 19.43], [-3.79, 0.2, 20.13], [-1.88, 3.21, 20.22], [-0.0, 4.62, 20.94], [-1.89, 1.03, 21.0], [-1.83, 3.37, 22.42], [-3.91, 6.62, 22.57], [-1.9, 1.28, 23.27], [-3.76, 4.31, 23.25], [-1.94, 5.62, 23.74], [-0.04, 2.27, 24.23], [-7.57, 4.6, 7.03], [-5.68, 1.25, 6.89], [-7.57, 2.54, 7.78], [-5.68, 5.51, 7.79], [-3.79, 0.27, 8.51], [-5.68, 3.37, 8.62], [-5.68, 5.73, 10.05], [-7.57, 2.28, 10.13], [-5.68, 3.61, 10.84], [-3.79, 6.62, 10.91], [-5.68, 1.32, 11.61], [-3.79, 4.49, 11.68], [-7.57, 0.18, 13.18], [-5.68, 3.33, 13.24], [0.0, 4.68, 13.93], [-5.68, 1.06, 14.03], [-3.79, 2.41, 14.72], [-5.68, 5.57, 14.78], [-5.68, 1.26, 16.28], [-7.57, 4.41, 16.34], [-5.68, 5.76, 17.02], [0.0, 2.14, 17.13], [-5.68, 3.49, 17.81], [-3.79, 6.64, 17.87], [-0.01, 2.34, 19.37], [-5.67, 5.48, 19.43], [-7.57, 0.19, 20.13], [-5.69, 3.21, 20.21], [-3.78, 4.57, 20.95], [-5.69, 1.08, 20.95], [-5.72, 3.4, 22.43], [-7.46, 6.63, 22.65], [-5.66, 1.35, 23.26], [-0.02, 4.33, 23.3], [-5.62, 5.34, 24.16], [-3.74, 2.29, 24.01], [-0.61, 3.58, 44.26], [-5.12, 5.98, 43.64], [-3.93, 3.32, 43.47], [-2.07, 6.27, 43.37], [-1.77, 2.05, 42.99], [-7.37, 5.34, 43.0], [-5.38, 2.05, 42.76], [-3.59, 5.2, 42.83], [-7.04, 1.15, 43.01], [-6.18, 3.56, 41.9], [-3.88, 1.24, 41.94], [-1.72, 4.12, 41.67], [-4.03, 5.32, 40.93], [-1.4, 1.42, 40.56], [-7.31, 5.64, 40.46], [-5.89, 1.58, 39.95], [-5.61, 4.0, 39.6], [-3.63, 0.7, 39.6], [-1.72, 4.06, 39.76], [-7.53, 0.67, 39.53], [-3.34, 3.09, 39.33], [-2.05, 5.72, 38.79], [-0.24, 3.38, 38.73], [-5.31, 6.02, 38.3], [-0.2, 0.74, 37.63], [-5.27, 3.37, 37.2], [-3.46, 1.04, 37.14], [-2.13, 3.67, 36.62], [-1.83, 6.04, 36.33], [-7.47, 2.75, 36.31], [-5.54, 6.08, 36.4], [-3.75, 2.71, 36.24], [-7.16, 5.12, 36.02], [-5.83, 1.1, 35.49], [-4.02, 5.42, 35.43], [-1.53, 1.41, 35.0], [-3.98, 2.77, 34.34], [-1.49, 5.41, 33.91], [-7.24, 3.08, 33.85], [-5.92, 5.71, 33.32], [-5.61, 1.43, 33.03], [-3.68, 4.79, 33.01], [-1.76, 1.47, 33.1], [-7.54, 4.75, 32.94], [-3.38, 0.51, 32.73], [-2.05, 3.14, 32.19], [-0.24, 0.8, 32.14], [-5.31, 3.44, 31.7], [-0.2, 4.81, 31.04], [-5.3, 0.87, 30.57], [-3.41, 5.11, 30.57], [-2.2, 1.08, 29.99], [-1.82, 3.45, 29.7], [-7.54, 0.19, 29.73], [-5.56, 3.48, 29.82], [-3.82, 0.09, 29.65], [-7.19, 2.56, 29.49], [-5.77, 5.25, 29.04], [-4.03, 2.87, 28.84], [-1.54, 5.43, 28.34], [-3.87, 0.09, 27.72], [-1.49, 2.91, 27.21], [-7.38, 0.54, 27.31], [-6.0, 3.16, 26.84], [-5.74, 5.52, 26.6], [-3.74, 2.22, 26.48], [-1.86, 5.61, 26.46], [-7.56, 2.13, 26.15], [-3.46, 4.65, 25.76], [-2.0, 0.7, 25.62], [-0.3, 4.86, 25.56], [-5.53, 0.92, 25.46]], "largest_force_eV_per_A": 0.02}, "run_times": ["structure search with the learned potential PET-MAD and D3 (144 atoms): 354 s on 16 vCPUs (Intel Xeon).", "r²SCAN+rVV10 potentials and edges of a bulk crystal in our DFT code, 2 runs (6 to 12 atoms): 11 s each on 16 vCPUs (AMD EPYC, Intel Xeon).", "HSE06 band edges of a bulk crystal in our DFT code, 2 runs (6 to 12 atoms): 9 to 19 s each on 16 vCPUs (AMD EPYC).", "r²SCAN+rVV10 relaxation of a slab in our DFT code, 3 runs (72 to 144 atoms): 62 to 339 s each on 16 vCPUs (AMD EPYC, Intel Xeon).", "r²SCAN+rVV10 single point of a slab in our DFT code, 3 runs (72 to 144 atoms): 50 to 195 s each on 16 vCPUs (AMD EPYC, Intel Xeon)."]}